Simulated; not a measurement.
{"series": "NH₂ replaced by Cl, on GaN(0001), with NH₂ on three in four of the top Ga atoms and NH₃ on the rest", "what_changes": "the coverage", "about": "These values are gathered from the members' own records, and the series may have further members that aren't given here. A pair of members is compared in the methods that have both. The methods disagree on it if two put it in opposite orders, each by more than any stated margin, and it's otherwise too close to tell if one is within that margin. Signs are counted likewise. A percentage is null where the mean size is within the margin. Agreement between methods doesn't show that they're right.", "quantities": [{"quantity": "the mean energy of NH₂(surface) + HCl(g) → Cl(surface) + NH₃(g), in eV", "methods_and_checks": ["r²SCAN+rVV10, on the lowest structures that a search on learned potentials and DFT's relaxations found. A mean or a change counts from the starting surface. RPBE, rev-vdW-DF2 and HSE06 are single points on the r²SCAN+rVV10 structures and lattice, and of those only rev-vdW-DF2 has dispersion. The cell keeps the untreated lattice, so a modified layer can be strained. Energies have no zero-point, thermal or spin–orbit terms, and none is a barrier. These values haven't been checked against measurements."], "members": [{"member": "1.0 per nm², or 1/12 for each (1×1) cell of the unreconstructed face", "note": "The added atoms lie on the surface, and break none of its back bonds.", "r²SCAN+rVV10": -1.33, "RPBE": -1.26, "rev-vdW-DF2": -1.29, "HSE06": -1.32}, {"member": "2.9 per nm², or 1/4 for each (1×1) cell of the unreconstructed face", "note": "The added atoms lie on the surface, and break none of its back bonds.", "r²SCAN+rVV10": -1.16, "RPBE": -1.08, "rev-vdW-DF2": -1.11, "HSE06": -1.15}, {"member": "5.7 per nm², or 1/2 for each (1×1) cell of the unreconstructed face", "note": "The added atoms lie on the surface, and break none of its back bonds.", "r²SCAN+rVV10": -1.0, "RPBE": -0.92, "rev-vdW-DF2": -0.95, "HSE06": -0.98}, {"member": "8.6 per nm², or 3/4 for each (1×1) cell of the unreconstructed face", "note": "The added atoms lie on the surface, and break none of its back bonds.", "r²SCAN+rVV10": -0.84, "RPBE": -0.76, "rev-vdW-DF2": -0.79, "HSE06": -0.82}], "agreement": {"margin": 0.03, "all methods": {"on_each_member's_sign": {"agree": 4, "disagree": 0}, "on_each_pair's_order": {"agree": 6, "disagree": 0}}, "RPBE against r²SCAN+rVV10": {"on_each_member's_sign": {"agree": 4, "disagree": 0}, "on_each_pair's_order": {"agree": 6, "disagree": 0}, "mean_difference": 0.0775, "mean_absolute_difference_as_percent_of_the_mean_size": 7.2, "mean_absolute_difference_in_changes_between_members_as_percent_of_their_mean_size": 1.8}, "rev-vdW-DF2 against r²SCAN+rVV10": {"on_each_member's_sign": {"agree": 4, "disagree": 0}, "on_each_pair's_order": {"agree": 6, "disagree": 0}, "mean_difference": 0.0475, "mean_absolute_difference_as_percent_of_the_mean_size": 4.4, "mean_absolute_difference_in_changes_between_members_as_percent_of_their_mean_size": 1.8}, "HSE06 against r²SCAN+rVV10": {"on_each_member's_sign": {"agree": 4, "disagree": 0}, "on_each_pair's_order": {"agree": 6, "disagree": 0}, "mean_difference": 0.015, "mean_absolute_difference_as_percent_of_the_mean_size": 1.4, "mean_absolute_difference_in_changes_between_members_as_percent_of_their_mean_size": 2.5}}}, {"quantity": "the rise of the vacuum level over the slab's inside, in eV", "methods_and_checks": ["r²SCAN+rVV10, on the lowest structures that a search on learned potentials and DFT's relaxations found. A mean or a change counts from the starting surface. RPBE, rev-vdW-DF2 and HSE06 are single points on the r²SCAN+rVV10 structures and lattice, and of those only rev-vdW-DF2 has dispersion. The cell keeps the untreated lattice, so a modified layer can be strained. Energies have no zero-point, thermal or spin–orbit terms, and none is a barrier. These values haven't been checked against measurements."], "members": [{"member": "1.0 per nm², or 1/12 for each (1×1) cell of the unreconstructed face", "r²SCAN+rVV10": 0.31, "RPBE": 0.3, "rev-vdW-DF2": 0.29, "HSE06": 0.32}, {"member": "2.9 per nm², or 1/4 for each (1×1) cell of the unreconstructed face", "r²SCAN+rVV10": 0.72, "RPBE": 0.7, "rev-vdW-DF2": 0.68, "HSE06": 0.74}, {"member": "5.7 per nm², or 1/2 for each (1×1) cell of the unreconstructed face", "r²SCAN+rVV10": 1.33, "RPBE": 1.28, "rev-vdW-DF2": 1.26, "HSE06": 1.35}, {"member": "8.6 per nm², or 3/4 for each (1×1) cell of the unreconstructed face", "r²SCAN+rVV10": 1.92, "RPBE": 1.85, "rev-vdW-DF2": 1.82, "HSE06": 1.95}], "agreement": {"margin": 0.03, "all methods": {"on_each_member's_sign": {"agree": 4, "disagree": 0}, "on_each_pair's_order": {"agree": 6, "disagree": 0}}, "RPBE against r²SCAN+rVV10": {"on_each_member's_sign": {"agree": 4, "disagree": 0}, "on_each_pair's_order": {"agree": 6, "disagree": 0}, "mean_difference": -0.0375, "mean_absolute_difference_as_percent_of_the_mean_size": 3.5, "mean_absolute_difference_in_changes_between_members_as_percent_of_their_mean_size": 3.9}, "rev-vdW-DF2 against r²SCAN+rVV10": {"on_each_member's_sign": {"agree": 4, "disagree": 0}, "on_each_pair's_order": {"agree": 6, "disagree": 0}, "mean_difference": -0.0575, "mean_absolute_difference_as_percent_of_the_mean_size": 5.4, "mean_absolute_difference_in_changes_between_members_as_percent_of_their_mean_size": 5.0}, "HSE06 against r²SCAN+rVV10": {"on_each_member's_sign": {"agree": 4, "disagree": 0}, "on_each_pair's_order": {"agree": 6, "disagree": 0}, "mean_difference": 0.02, "mean_absolute_difference_as_percent_of_the_mean_size": 1.9, "mean_absolute_difference_in_changes_between_members_as_percent_of_their_mean_size": 1.1}}}, {"quantity": "the energy to take off GaCl₃(g), in eV", "methods_and_checks": ["r²SCAN+rVV10. Each value is one local removal from the lowest structure that a search found, with ligands from within 5 Å. What stays behind was only relaxed, so a value is an upper bound, and can jump by several eV between members with the atom that was within reach and how well its hole heals. All the methods share those structures, so their agreement doesn't make such a jump a trend in etching. None has been checked against a measurement. RPBE, rev-vdW-DF2 and HSE06 are single points on the r²SCAN+rVV10 structures and lattice, and of those only rev-vdW-DF2 has dispersion. The cell keeps the untreated lattice, so a modified layer can be strained. Energies have no zero-point, thermal or spin–orbit terms, and none is a barrier."], "members": [{"member": "2.9 per nm², or 1/4 for each (1×1) cell of the unreconstructed face", "note": "Bonds cut: 4 Ga–N and 3 Ga–Cl. It had none of its 3 ligands, and took 3 from other atoms.", "r²SCAN+rVV10": 7.74, "RPBE": 4.6, "rev-vdW-DF2": 7.05, "HSE06": 6.42}, {"member": "5.7 per nm², or 1/2 for each (1×1) cell of the unreconstructed face", "note": "Bonds cut: 4 Ga–N and 3 Ga–Cl. It had none of its 3 ligands, and took 3 from other atoms.", "r²SCAN+rVV10": 6.37, "RPBE": 3.18, "rev-vdW-DF2": 5.74, "HSE06": 5.01}, {"member": "8.6 per nm², or 3/4 for each (1×1) cell of the unreconstructed face", "note": "Bonds cut: 3 Ga–N and 2 Ga–Cl. It had 1 of its 3 ligands, and took 2 from other atoms.", "r²SCAN+rVV10": 4.91, "RPBE": 1.7, "rev-vdW-DF2": 4.34, "HSE06": 3.58}], "agreement": {"margin": 0.03, "all methods": {"on_each_member's_sign": {"agree": 3, "disagree": 0}, "on_each_pair's_order": {"agree": 3, "disagree": 0}}, "RPBE against r²SCAN+rVV10": {"on_each_member's_sign": {"agree": 3, "disagree": 0}, "on_each_pair's_order": {"agree": 3, "disagree": 0}, "mean_difference": -3.18, "mean_absolute_difference_as_percent_of_the_mean_size": 50.2, "mean_absolute_difference_in_changes_between_members_as_percent_of_their_mean_size": 2.5}, "rev-vdW-DF2 against r²SCAN+rVV10": {"on_each_member's_sign": {"agree": 3, "disagree": 0}, "on_each_pair's_order": {"agree": 3, "disagree": 0}, "mean_difference": -0.63, "mean_absolute_difference_as_percent_of_the_mean_size": 9.9, "mean_absolute_difference_in_changes_between_members_as_percent_of_their_mean_size": 4.2}, "HSE06 against r²SCAN+rVV10": {"on_each_member's_sign": {"agree": 3, "disagree": 0}, "on_each_pair's_order": {"agree": 3, "disagree": 0}, "mean_difference": -1.34, "mean_absolute_difference_as_percent_of_the_mean_size": 21.1, "mean_absolute_difference_in_changes_between_members_as_percent_of_their_mean_size": 1.4}}}]}